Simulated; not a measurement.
{"formula": "ZrIr4Sn6", "space_group": "I-42m", "property": "plasma frequency and Fermi velocity", "method": {"name": "r²SCAN", "program": "The DFT code and BoltzTraP2 26.3.1", "known_error": "In our tests on 28 metals, its plasma frequencies missed the measured ones by 13% in the median and were mostly too high, most of all in the magnets Fe and FeSn, at 1.7 and 2.6 times the measured."}, "notes": ["BoltzTraP2 interpolated the bands from 102 irreducible k-points. The sums over the Fermi surface are at 300 K, without spin–orbit coupling. The plasma frequency is Drude's, unscreened. All electrons are taken to have one mean free path λ, which isn't calculated. Correlations that make electrons heavier are left out."], "values": {"plasma_frequency_eV": 2.88, "rms_fermi_velocity_1e5_m_per_s": 4.43, "resistivity_times_mean_free_path_1e-16_ohm_m2": 27.8, "lowest_plasma_frequency_eV": 2.34, "highest_plasma_frequency_eV": 3.74, "resistivity_times_mean_free_path_along_best_axis_1e-16_ohm_m2": 18.4, "resistivity_times_mean_free_path_along_worst_axis_1e-16_ohm_m2": 37.2}, "structure": {"cell": {"a": 6.936, "c": 9.648}, "sites": [["Zr", "2a", 0, 0, 0], ["Ir", "8i", 0.1945, 0.1945, 0.4282], ["Sn", "4c", 0, 0.5, 0], ["Sn", "8i", 0.1523, 0.1523, 0.7098]], "relaxed_in": "r²SCAN", "starting_structure": "a guess, made by putting other elements into a known structure and scaling its cell"}, "ground_state": {"method": "r²SCAN", "program": "dft", "energy_above_hull_meV_per_atom": 147, "magnetic_order": "none"}, "notes_on_the_results": {"notes": ["The plasma frequency is 2.34 eV in the ab plane and 3.74 along c, with a root mean square of 2.88. On their own k-mesh, these sums have 0.34 states per eV and atom at the Fermi level.", "The resistivity times λ is 37.2 × 10⁻¹⁶ Ω m² in the ab plane and 18.4 along c, with a harmonic mean of 27.8."]}, "run_times": {"this_property": ["r²SCAN single point with band energies (11 atoms, 192 k-points, bands at 40 k-points): 31 s on 4 vCPUs (AMD EPYC).", "r²SCAN single point with band energies, 2 runs (11 atoms, 192 k-points): 14 s (bands at 102 k-points) and 46 s (bands at 320 k-points) on 16 vCPUs.", "BoltzTraP2, band interpolation and Boltzmann transport, 2 runs (11 atoms, 4 bands): 2 s (40 irreducible k-points) and 2 s (102 irreducible k-points) on 4 vCPUs (AMD EPYC).", "Together these used 18 vCPU-minutes."]}}